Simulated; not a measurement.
{"formula": "Y8RuAl3", "space_group": "P6_3mc", "property": "plasma frequency and Fermi velocity", "method": {"name": "r²SCAN", "program": "The DFT code and BoltzTraP2 26.3.1", "known_error": "In our tests on 28 metals, its plasma frequencies missed the measured ones by 13% in the median and were mostly too high, most of all in the magnets Fe and FeSn, at 1.7 and 2.6 times the measured."}, "notes": ["BoltzTraP2 interpolated the bands from 210 irreducible k-points. The sums over the Fermi surface are at 300 K, without spin–orbit coupling. The plasma frequency is Drude's, unscreened. All electrons are taken to have one mean free path λ, which isn't calculated. Correlations that make electrons heavier are left out."], "values": {"plasma_frequency_eV": 1.3, "rms_fermi_velocity_1e5_m_per_s": 1.43, "resistivity_times_mean_free_path_1e-16_ohm_m2": 45.2, "lowest_plasma_frequency_eV": 1.27, "highest_plasma_frequency_eV": 1.32, "resistivity_times_mean_free_path_along_best_axis_1e-16_ohm_m2": 45.1, "resistivity_times_mean_free_path_along_worst_axis_1e-16_ohm_m2": 45.2}, "structure": {"cell": {"a": 10.263, "c": 6.949}, "sites": [["Y", "2a", 0, 0, 0], ["Y", "2b", "1/3", "2/3", 0.1101], ["Y", "6c", 0.1741, 0.8259, 0.7772], ["Y", "6c", 0.4672, 0.5328, 0.4817], ["Ru", "2b", "1/3", "2/3", 0.7099], ["Al", "6c", 0.1625, 0.8375, 0.2404]], "relaxed_in": "r²SCAN", "starting_structure": "a guess, made by putting other elements into another crystal's structure, and relaxing or resizing it with learned potentials"}, "ground_state": {"method": "r²SCAN", "program": "dft", "energy_above_hull_meV_per_atom": 2, "magnetic_order": "none"}, "notes_on_the_results": {"notes": ["The plasma frequency is 1.32 eV in the ab plane and 1.27 along c, with a root mean square of 1.30. On their own k-mesh, these sums have 0.84 states per eV and atom at the Fermi level.", "The resistivity times λ is 45.2 × 10⁻¹⁶ Ω m² in the ab plane and 45.1 along c, with a harmonic mean of 45.2."]}, "run_times": {"this_property": ["r²SCAN single point with band energies, 7 runs (24 atoms, 96 k-points): from 27 s (bands at 20 k-points) to 3.2 min (bands at 320 k-points) on 16 vCPUs, summing to 11 min.", "BoltzTraP2, band interpolation and Boltzmann transport, 4 runs (24 atoms, 10 bands): from 3 s (20 irreducible k-points) to 3 s (210 irreducible k-points) on 4 vCPUs (AMD EPYC), summing to 12 s.", "Together these used 3.1 vCPU-hours."]}}